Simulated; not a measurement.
{"series": "Ru2Al3 (Os2Al3 type) with any excess held in solution", "what_changes": "the composition", "about": "These values are gathered from the members' own records, and the series may have further members that aren't given here. A pair of members is compared in the methods that have both. The methods disagree on it if two put it in opposite orders, each by more than any stated margin, and it's otherwise too close to tell if one is within that margin. Signs are counted likewise. A percentage is null where the mean size is within the margin. Agreement between methods doesn't show that they're right.", "quantities": [{"quantity": "the activation energy for carrying Al through the bulk, in the direction where it's least, in eV", "methods_and_checks": ["Plane-wave DFT, on the structures of each member's meta-GGA, which began from a learned potential's search. PBEsol and RPBE are single points. An activation energy is the slope of the net transport's Arrhenius plot at 300 °C, with dilute defects in equilibrium, and includes their formation. In a compound a tracer's can be lower. This method missed its lab check. The main method differed from the measured values of 12 energies of vacancies' formation and migration by 12% on average; 5 elements' activation energies of self-diffusion by 3% on average; 5 elements' diffusion coefficients at high temperatures by a factor of 6.9 on average (all too low); 7 tracers' activation energies in compounds by 27% on average (5 too high); and 4 tracers' diffusion coefficients in compounds by a factor of 110 on average (all too low). Those are in Al, Co, Cu, Mo, MoSi2, Ni2Si, Ni3Al, NiAl, TiAl and W, and we found no firm value for Ru, Rh or Ir. Only the compounds' tracers were outside our limits. Compounds were taken as exactly stoichiometric, though a slight excess of one element can move their energies by more than these misses."], "members": [{"member": "0.2 at.% more Ru", "note": "For the Ru antisite with a vacancy: The potential's search left paths untried or unsettled that might be lower along c. The search found other magnetic states, lower by up to 0.52 eV in r²SCAN, 0.19 eV in PBEsol and 0.25 eV in RPBE. Their energies are used, but their structures weren't relaxed again. r²SCAN tends to overstate metals' magnetism. Among the single defects, which set the chemical potentials: The search found other magnetic states, lower by up to 0.53 eV in r²SCAN, 0.19 eV in PBEsol and 0.26 eV in RPBE. Their energies are used, but their structures weren't relaxed again. r²SCAN tends to overstate metals' magnetism.", "r²SCAN": 2.39, "PBEsol": 2.01, "RPBE": 1.81}, {"member": "stoichiometric", "note": "For the Ru vacancy: The potential's search left paths untried or unsettled that might be lower along c. For the divacancy: The potential's search left paths untried or unsettled that might be lower along c. Among the single defects, which set the chemical potentials: The search found other magnetic states, lower by up to 0.53 eV in r²SCAN, 0.19 eV in PBEsol and 0.26 eV in RPBE. Their energies are used, but their structures weren't relaxed again. r²SCAN tends to overstate metals' magnetism.", "r²SCAN": 3.24, "PBEsol": 3.05, "RPBE": 2.79}, {"member": "0.2 at.% more Al", "note": "For the Ru vacancy: The potential's search left paths untried or unsettled that might be lower along c. For the Al antisite with a vacancy: The potential's search left paths untried or unsettled that might be lower along c. Among the single defects, which set the chemical potentials: The search found other magnetic states, lower by up to 0.53 eV in r²SCAN, 0.19 eV in PBEsol and 0.26 eV in RPBE. Their energies are used, but their structures weren't relaxed again. r²SCAN tends to overstate metals' magnetism.", "r²SCAN": 3.2, "PBEsol": 3.1, "RPBE": 2.85}], "agreement": {"margin": 0.05, "all methods": {"on_each_member's_sign": {"agree": 3, "disagree": 0}, "on_each_pair's_order": {"agree": 2, "disagree": 0, "too_close_to_tell": 1}}, "PBEsol against r²SCAN": {"on_each_member's_sign": {"agree": 3, "disagree": 0}, "on_each_pair's_order": {"agree": 2, "disagree": 0, "too_close_to_tell": 1}, "mean_difference": -0.223, "mean_absolute_difference_as_percent_of_the_mean_size": 7.6, "mean_absolute_difference_in_changes_between_members_as_percent_of_their_mean_size": 32.9}, "RPBE against r²SCAN": {"on_each_member's_sign": {"agree": 3, "disagree": 0}, "on_each_pair's_order": {"agree": 2, "disagree": 0, "too_close_to_tell": 1}, "mean_difference": -0.46, "mean_absolute_difference_as_percent_of_the_mean_size": 15.6, "mean_absolute_difference_in_changes_between_members_as_percent_of_their_mean_size": 27.1}}}, {"quantity": "the activation energy for carrying Ru through the bulk, in the direction where it's least, in eV", "methods_and_checks": ["Plane-wave DFT, on the structures of each member's meta-GGA, which began from a learned potential's search. PBEsol and RPBE are single points. An activation energy is the slope of the net transport's Arrhenius plot at 300 °C, with dilute defects in equilibrium, and includes their formation. In a compound a tracer's can be lower. This method missed its lab check. The main method differed from the measured values of 12 energies of vacancies' formation and migration by 12% on average; 5 elements' activation energies of self-diffusion by 3% on average; 5 elements' diffusion coefficients at high temperatures by a factor of 6.9 on average (all too low); 7 tracers' activation energies in compounds by 27% on average (5 too high); and 4 tracers' diffusion coefficients in compounds by a factor of 110 on average (all too low). Those are in Al, Co, Cu, Mo, MoSi2, Ni2Si, Ni3Al, NiAl, TiAl and W, and we found no firm value for Ru, Rh or Ir. Only the compounds' tracers were outside our limits. Compounds were taken as exactly stoichiometric, though a slight excess of one element can move their energies by more than these misses."], "members": [{"member": "0.2 at.% more Ru", "note": "For the Ru antisite with a vacancy: The potential's search left paths untried or unsettled that might be lower along c. The search found other magnetic states, lower by up to 0.52 eV in r²SCAN, 0.19 eV in PBEsol and 0.25 eV in RPBE. Their energies are used, but their structures weren't relaxed again. r²SCAN tends to overstate metals' magnetism. Among the single defects, which set the chemical potentials: The search found other magnetic states, lower by up to 0.53 eV in r²SCAN, 0.19 eV in PBEsol and 0.26 eV in RPBE. Their energies are used, but their structures weren't relaxed again. r²SCAN tends to overstate metals' magnetism.", "r²SCAN": 2.25, "PBEsol": 1.92, "RPBE": 1.69}, {"member": "stoichiometric", "note": "For the Ru vacancy: The potential's search left paths untried or unsettled that might be lower along c. For the divacancy: The potential's search left paths untried or unsettled that might be lower along c. Among the single defects, which set the chemical potentials: The search found other magnetic states, lower by up to 0.53 eV in r²SCAN, 0.19 eV in PBEsol and 0.26 eV in RPBE. Their energies are used, but their structures weren't relaxed again. r²SCAN tends to overstate metals' magnetism.", "r²SCAN": 4.73, "PBEsol": 4.5, "RPBE": 4.18}, {"member": "0.2 at.% more Al", "note": "For the Ru vacancy: The potential's search left paths untried or unsettled that might be lower along c. For the Al antisite with a vacancy: The potential's search left paths untried or unsettled that might be lower along c. Among the single defects, which set the chemical potentials: The search found other magnetic states, lower by up to 0.53 eV in r²SCAN, 0.19 eV in PBEsol and 0.26 eV in RPBE. Their energies are used, but their structures weren't relaxed again. r²SCAN tends to overstate metals' magnetism.", "r²SCAN": 3.19, "PBEsol": 3.07, "RPBE": 2.81}], "agreement": {"margin": 0.05, "all methods": {"on_each_member's_sign": {"agree": 3, "disagree": 0}, "on_each_pair's_order": {"agree": 3, "disagree": 0}}, "PBEsol against r²SCAN": {"on_each_member's_sign": {"agree": 3, "disagree": 0}, "on_each_pair's_order": {"agree": 3, "disagree": 0}, "mean_difference": -0.227, "mean_absolute_difference_as_percent_of_the_mean_size": 6.7, "mean_absolute_difference_in_changes_between_members_as_percent_of_their_mean_size": 8.5}, "RPBE against r²SCAN": {"on_each_member's_sign": {"agree": 3, "disagree": 0}, "on_each_pair's_order": {"agree": 3, "disagree": 0}, "mean_difference": -0.497, "mean_absolute_difference_as_percent_of_the_mean_size": 14.7, "mean_absolute_difference_in_changes_between_members_as_percent_of_their_mean_size": 7.3}}}, {"quantity": "the activation energy for carrying whole formula units through the bulk, in the direction where it's least, in eV", "methods_and_checks": ["Plane-wave DFT, on the structures of each member's meta-GGA, which began from a learned potential's search. PBEsol and RPBE are single points. An activation energy is the slope of the net transport's Arrhenius plot at 300 °C, with dilute defects in equilibrium, and includes their formation. In a compound a tracer's can be lower. This method missed its lab check. The main method differed from the measured values of 12 energies of vacancies' formation and migration by 12% on average; 5 elements' activation energies of self-diffusion by 3% on average; 5 elements' diffusion coefficients at high temperatures by a factor of 6.9 on average (all too low); 7 tracers' activation energies in compounds by 27% on average (5 too high); and 4 tracers' diffusion coefficients in compounds by a factor of 110 on average (all too low). Those are in Al, Co, Cu, Mo, MoSi2, Ni2Si, Ni3Al, NiAl, TiAl and W, and we found no firm value for Ru, Rh or Ir. Only the compounds' tracers were outside our limits. Compounds were taken as exactly stoichiometric, though a slight excess of one element can move their energies by more than these misses."], "members": [{"member": "0.2 at.% more Ru", "note": "For the Ru antisite with a vacancy: The potential's search left paths untried or unsettled that might be lower along c. The search found other magnetic states, lower by up to 0.52 eV in r²SCAN, 0.19 eV in PBEsol and 0.25 eV in RPBE. Their energies are used, but their structures weren't relaxed again. r²SCAN tends to overstate metals' magnetism. Among the single defects, which set the chemical potentials: The search found other magnetic states, lower by up to 0.53 eV in r²SCAN, 0.19 eV in PBEsol and 0.26 eV in RPBE. Their energies are used, but their structures weren't relaxed again. r²SCAN tends to overstate metals' magnetism.", "r²SCAN": 2.4, "PBEsol": 2.29, "RPBE": 2.02}, {"member": "stoichiometric", "note": "For the Ru vacancy: The potential's search left paths untried or unsettled that might be lower along c. For the divacancy: The potential's search left paths untried or unsettled that might be lower along c. Among the single defects, which set the chemical potentials: The search found other magnetic states, lower by up to 0.53 eV in r²SCAN, 0.19 eV in PBEsol and 0.26 eV in RPBE. Their energies are used, but their structures weren't relaxed again. r²SCAN tends to overstate metals' magnetism.", "r²SCAN": 4.73, "PBEsol": 4.5, "RPBE": 4.18}, {"member": "0.2 at.% more Al", "note": "For the Ru vacancy: The potential's search left paths untried or unsettled that might be lower along c. For the Al antisite with a vacancy: The potential's search left paths untried or unsettled that might be lower along c. Among the single defects, which set the chemical potentials: The search found other magnetic states, lower by up to 0.53 eV in r²SCAN, 0.19 eV in PBEsol and 0.26 eV in RPBE. Their energies are used, but their structures weren't relaxed again. r²SCAN tends to overstate metals' magnetism.", "r²SCAN": 3.77, "PBEsol": 3.57, "RPBE": 3.28}], "agreement": {"margin": 0.05, "all methods": {"on_each_member's_sign": {"agree": 3, "disagree": 0}, "on_each_pair's_order": {"agree": 3, "disagree": 0}}, "PBEsol against r²SCAN": {"on_each_member's_sign": {"agree": 3, "disagree": 0}, "on_each_pair's_order": {"agree": 3, "disagree": 0}, "mean_difference": -0.18, "mean_absolute_difference_as_percent_of_the_mean_size": 5.0, "mean_absolute_difference_in_changes_between_members_as_percent_of_their_mean_size": 5.2}, "RPBE against r²SCAN": {"on_each_member's_sign": {"agree": 3, "disagree": 0}, "on_each_pair's_order": {"agree": 3, "disagree": 0}, "mean_difference": -0.473, "mean_absolute_difference_as_percent_of_the_mean_size": 13.0, "mean_absolute_difference_in_changes_between_members_as_percent_of_their_mean_size": 7.3}}}]}